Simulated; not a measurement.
{"film": "amorphous In–Ga–Zn oxide (In:Ga:Zn = 3:2:1)", "defect": "an added H₂ molecule", "series": "H₂ molecules in amorphous In–Ga–Zn oxide (In:Ga:Zn = 3:2:1), from site to site", "method": "Plane-wave PAW DFT in our DFT code, at the one k-point (¼, ¼, ¼) and at the film's own fixed lattice. r²SCAN found the structures, with the middle of a smooth cutoff at 330 eV in the searches and then at 540 eV. HSE06, DD-PBE0 and HISS are single points at those structures, at 510 eV. DD-PBE0 has 1/ε∞ = 0.267 of exact exchange, by the film's calculated ε∞, and HISS is a double range-separated hybrid. An even number of electrons was relaxed without spin, and then tested for a lower magnetic state in r²SCAN, but in the hybrids only at saddles with a narrow gap. \"HSE06, relaxed\" is no single point, but has each structure converged again in HSE06. At each charge DFT relaxed starting structures about the site, and for a full shell that stayed there a learned potential proposed more. The lowest form at the site was taken, which needn't be the lowest in the cell. Where hops were searched, it then settled, step by step, into any lower minimum that it reaches with its electrons kept, either over less than 0.2 eV or, if that minimum is no hop away, by a way no higher than its lowest hop. Values are for the settled form unless they say otherwise. Only intact H₂ was searched, and a split pair may lie lower. Its turning is treated as a harmonic vibration, which is crude in a wide void. A hop moves an O or H by over 1.5 Å to another site, or changes what an H is bonded to. It keeps any trapped electrons at every minimum and saddle on its way, and in r²SCAN has a barrier back of at least 0.15 eV. Its barrier is r²SCAN's highest saddle over the start, with no zero-point energy or correction for images. Where it has several, those within 0.1 eV of that one were tested too, and some lower ones, as where its prefactor is large. Its rate adds the waiting time over any of them that lengthens the wait by a quarter or more in some method. An untested one may still be the slowest. A rate is along that one way, and counts no time in any minimum but the start. A hop's end may fall further. A single hop may be undone, so these aren't the activation energies of diffusion. Climbing-image nudged elastic bands (NEBs) ran towards the likeliest neighbouring minima. A saddle was sought at each hump, and any that converged was relaxed down both sides, until saddles, or NEBs with no hump, joined the two ends, or a few rounds had run. The lowest hops found are given, with each sort of end in turn. Rates are from harmonic transition-state theory with quantum modes and no thermal expansion, times Skodje and Truhlar's tunnelling factor for a parabolic barrier. A prefactor is one saddle's rate divided by exp(−barrier/kT), so it includes the zero-point energy, which the barrier leaves out. Every method's rate has r²SCAN's prefactor, in which any other mode within 15 cm⁻¹ of zero counts as 15. The modes are the whole cell's, at the lower cutoff. Structures and charges are r²SCAN's. In, Ga and Zn count as bonded to O within 2.65, 2.35 and 2.5 Å, and to H within 2.45, 2.2 and 2.25. A bond to O is broken or made if it passes that by 0.15 Å on both sides. Coordinates are in Å from the O, the vacant site, the H or the middle of two H.", "film's_making": "The film is modelled by 8 cubic, periodic and stoichiometric cells of 174 atoms, with no surface and no hydrogen of their own. A learned potential cooled each from a melt, at 10 K/ps from 1,900 to 700 K, at no pressure. r²SCAN relaxed the cells to zero pressure, though a cube keeps a shear stress of about 1 GPa, and aged them: it put a vacancy (neutral, and +2) or a proton at each O, or a hydride beside each metal atom, relaxed, undid that and relaxed again, and kept any form that was over 0.04 eV lower with no O–O or metal–metal bond. A wider search can still find lower ones. A sputtered or ALD film isn't made so, and its structure may differ.", "known_errors": "At 34 sites r²SCAN's search was repeated with twice the effort and another seed. Of their 50 lowest barriers, 37 stayed within 0.05 eV. The rest moved by a median of 24%, and three several-fold, mostly as the defect began in another form. At the full cutoff and with opposite finite differences, 12 hops' r²SCAN prefactors moved by 0.08 of a decade (root mean square; 20%), but the harmonic approximation itself wasn't tested. Converged again in cells eight times as large, in r²SCAN at the lower cutoff, 61 barriers moved by 0.10 eV (root mean square; 12% of their mean), and most where the defect rearranges the film widely. Nine more had saddles whose filled level lay over r²SCAN's conduction edge or within 0.3 eV of it, and at least four of those ionised. Even with their electrons kept at the defect, the nine fell by 25% on average (17% in HSE06 at those structures), and two by over 75%. At the same structures, 31 r²SCAN barriers differed in VASP by 0.05 eV (root mean square; 6%). Against the RPA at the same structures, 36 barriers of defects with H were on average 12% lower in r²SCAN, and 7 to 8% in HSE06 and DD-PBE0, while HISS's scattered by 12%. For 24 of bare vacancies, the root mean square difference was 5% in HSE06 and DD-PBE0, 10% in r²SCAN and 14% in HISS.", "lab_check": "We found no measured barrier or rate that is known to be this defect's, so these values are unchecked. Models of films' anneals and transistors' drift that were built on like calculations have missed their tests against measurements.", "cell": {"atoms": "In36 Ga24 Zn12 O102", "side_Å": 13.08, "film's_density_g/cm³": 6.15}, "site": "cell 8, site 127, an O that was chosen beside its cell's widest void", "charges": [{"charge": "0", "start": {"hydrogen_is": "H₂", "hydrogen": [{"nearest_O_Å": 2.244, "other_H_Å": 0.75, "Bader_charge_e": -0.06}, {"nearest_O_Å": 1.998, "other_H_Å": 0.75, "Bader_charge_e": 0.03}]}, "search": "33 relaxations at neighbouring places, 26 NEBs and 32 saddles", "ionising": "It can give electrons to the conduction band, as it becomes two hydroxyls. In r²SCAN the lowest such way found has its top 1.98 eV over the start. That is only an upper bound, and has no rate, since the band lies well over its true edge at this k-point.", "hops": [{"hop": "from H₂ to one H on metal and a hydroxyl", "saddles_on_the_way": 1, "H_moves_Å": [1.91, 1.86], "film's_change": {"furthest_move": "O by 0.66 Å", "move_over_0.5_Å": "1 O", "bonds_broken": "1 In–O", "bonds_made": "1 In–O"}, "saddle": {"its_unstable_mode_moves_most": "H", "hydrogen": [{"nearest_O_Å": 1.34, "next_O_Å": 2.78, "between_those_O_Å": 3.4, "nearest_O's_metals": "In at 2.09 Å (5 O), In at 2.17 Å (5 O), In at 2.28 Å (6 O)", "its_metals": "In at 2.24 Å (4 O)", "other_H_Å": 0.901, "Bader_charge_e": 0.33}, {"nearest_O_Å": 2.233, "its_metals": "In at 2.05 Å (4 O)", "other_H_Å": 0.901, "Bader_charge_e": -0.34}], "atoms_within_3.5_Å_of_the_moving_H_xyz": "H 0.00 0.00 0.00; H 0.61 0.33 -0.58; O -0.81 -0.69 0.82; In -0.05 -1.00 -2.00; In 0.73 -2.11 1.38; In -1.33 0.64 2.36; O -0.79 2.66 0.22; O 0.60 -2.66 -0.86; O 2.46 -1.42 0.46; In -2.90 -1.01 -0.02; O 0.33 0.78 -2.97; In 0.18 2.61 -1.63; O -2.05 -1.47 -1.83; O 0.41 1.83 2.81; O 1.90 2.81 -0.37; O -3.23 1.07 -0.58; O 1.01 -1.11 3.12", "imaginary_wavenumber_cm⁻¹": 696}, "end": {"hydrogen_is": "one H on metal and a hydroxyl", "hydrogen": [{"nearest_O_Å": 1.001, "next_O_Å": 2.84, "between_those_O_Å": 3.43, "nearest_O's_metals": "In at 2.12 Å (5 O), In at 2.29 Å (5 O), In at 2.42 Å (6 O)", "other_H_Å": 1.334, "Bader_charge_e": 0.55}, {"nearest_O_Å": 2.321, "its_metals": "In at 1.84 Å (4 O), In at 2.33 Å (6 O)", "other_H_Å": 1.334, "Bader_charge_e": -0.44}]}, "end_over_the_start_eV": {"r²SCAN": 0.44, "HSE06": 0.38, "DD-PBE0": 0.39, "HISS": 0.47, "HSE06, relaxed": 0.38}, "barrier_eV": {"r²SCAN": 0.73, "HSE06": 0.72, "DD-PBE0": 0.72, "HISS": 0.8, "HSE06, relaxed": 0.71}, "barrier's_range_across_methods": {"eV": 0.08, "percent_of_their_mean": 12}, "zero-point_change_eV": -0.02, "rates": {"100 °C": {"prefactor_THz": 6.7, "log10_of_the_rate_per_second": {"r²SCAN": 2.9, "HSE06": 3.1, "DD-PBE0": 3.0, "HISS": 2.0, "HSE06, relaxed": 3.2}, "range_in_decades": 1.1, "H's_rate_over_D's": 2.2}, "250 °C": {"prefactor_THz": 4.1, "log10_of_the_rate_per_second": {"r²SCAN": 5.6, "HSE06": 5.7, "DD-PBE0": 5.6, "HISS": 4.9, "HSE06, relaxed": 5.7}, "range_in_decades": 0.8, "H's_rate_over_D's": 2.0}, "400 °C": {"prefactor_THz": 2.9, "log10_of_the_rate_per_second": {"r²SCAN": 7.0, "HSE06": 7.1, "DD-PBE0": 7.0, "HISS": 6.5, "HSE06, relaxed": 7.1}, "range_in_decades": 0.6, "H's_rate_over_D's": 1.9}}}, {"hop": "from H₂ to one H on metal and a hydroxyl", "saddles_on_the_way": 2, "H_moves_Å": [1.68, 0.86], "film's_change": {"furthest_move": "Ga by 0.95 Å", "move_over_0.5_Å": "1 Ga and 1 O", "bonds_broken": "2 Ga–O", "bonds_made": "1 In–O, 1 Ga–O and 1 Zn–O"}, "saddle": {"its_unstable_mode_moves_most": "H", "hydrogen": [{"nearest_O_Å": 1.35, "next_O_Å": 2.35, "between_those_O_Å": 2.72, "nearest_O's_metals": "Ga at 1.97 Å (5 O), In at 2.22 Å (6 O), In at 2.30 Å (6 O)", "other_H_Å": 0.921, "Bader_charge_e": 0.36}, {"nearest_O_Å": 2.271, "its_metals": "Ga at 1.86 Å (4 O)", "other_H_Å": 0.921, "Bader_charge_e": -0.37}], "atoms_within_3.5_Å_of_the_moving_H_xyz": "H 0.00 0.00 0.00; H 0.12 0.52 0.75; O -0.19 -0.76 -1.10; Ga 1.34 -0.51 1.72; O 0.30 -1.93 1.30; Ga 0.14 -2.60 -0.50; O 2.67 0.29 0.63; In -2.40 -1.05 -1.06; In -0.13 0.89 -2.71; O 1.63 1.60 -1.84; O -0.52 2.88 0.32; O -2.22 0.79 -2.05; Ga 2.95 0.58 -1.20; O -2.99 -0.72 1.17; In -1.64 -2.20 2.01; O -1.76 -2.92 -0.14; O 0.97 0.52 3.26", "imaginary_wavenumber_cm⁻¹": 709}, "end": {"hydrogen_is": "one H on metal and a hydroxyl", "hydrogen": [{"nearest_O_Å": 0.987, "next_O_Å": 2.4, "between_those_O_Å": 2.73, "nearest_O's_metals": "Ga at 2.03 Å (5 O), In at 2.32 Å (6 O), In at 2.41 Å (6 O)", "other_H_Å": 1.62, "Bader_charge_e": 0.56}, {"nearest_O_Å": 2.502, "its_metals": "Ga at 1.63 Å (4 O)", "other_H_Å": 1.62, "Bader_charge_e": -0.45}]}, "end_over_the_start_eV": {"r²SCAN": 0.45, "HSE06": 0.45, "DD-PBE0": 0.45, "HISS": 0.51, "HSE06, relaxed": 0.44}, "barrier_eV": {"r²SCAN": 0.85, "HSE06": 0.91, "DD-PBE0": 0.93, "HISS": 1.04, "HSE06, relaxed": 0.91}, "barrier's_range_across_methods": {"eV": 0.2, "percent_of_their_mean": 21}, "zero-point_change_eV": -0.03, "rates": {"100 °C": {"prefactor_THz": 19.0, "log10_of_the_rate_per_second": {"r²SCAN": 1.8, "HSE06": 1.0, "DD-PBE0": 0.8, "HISS": -0.8, "HSE06, relaxed": 1.0}, "range_in_decades": 2.6, "H's_rate_over_D's": 2.1}, "250 °C": {"prefactor_THz": 10.0, "log10_of_the_rate_per_second": {"r²SCAN": 4.8, "HSE06": 4.2, "DD-PBE0": 4.1, "HISS": 3.0, "HSE06, relaxed": 4.3}, "range_in_decades": 1.9, "H's_rate_over_D's": 2.0}, "400 °C": {"prefactor_THz": 7.2, "log10_of_the_rate_per_second": {"r²SCAN": 6.5, "HSE06": 6.0, "DD-PBE0": 5.9, "HISS": 5.0, "HSE06, relaxed": 6.1}, "range_in_decades": 1.5, "H's_rate_over_D's": 1.9}}}, {"hop": "H₂ moves to another place", "saddles_on_the_way": 1, "H_moves_Å": [4.4, 4.19], "film's_change": {"furthest_move": "O by 0.92 Å", "move_over_0.5_Å": "3 O", "bonds_broken": "2 In–O", "bonds_made": "1 In–O and 1 Zn–O"}, "saddle": {"its_unstable_mode_moves_most": "H", "hydrogen": [{"nearest_O_Å": 2.089, "its_metals": "In at 2.11 Å (5 O), Ga at 2.18 Å (5 O)", "other_H_Å": 0.748, "Bader_charge_e": -0.03}, {"nearest_O_Å": 2.127, "its_metals": "In at 2.12 Å (5 O)", "other_H_Å": 0.748, "Bader_charge_e": 0.02}], "imaginary_wavenumber_cm⁻¹": 405}, "end": {"hydrogen_is": "H₂", "hydrogen": [{"nearest_O_Å": 1.865, "its_metals": "In at 2.30 Å (4 O)", "other_H_Å": 0.757, "Bader_charge_e": 0.04}, {"nearest_O_Å": 2.213, "its_metals": "In at 2.20 Å (4 O)", "other_H_Å": 0.757, "Bader_charge_e": -0.08}]}, "end_over_the_start_eV": {"r²SCAN": 0.91, "HSE06": 0.89, "DD-PBE0": 0.89, "HISS": 0.95}, "barrier's_range_across_methods": {"eV": 0.06, "percent_of_their_mean": 4}, "zero-point_change_eV": 0.07, "rates": {"100 °C": {"prefactor_THz": 0.69, "log10_of_the_rate_per_second": {"r²SCAN": -11.3, "HSE06": -10.5, "DD-PBE0": -10.5, "HISS": -10.8, "HSE06, relaxed": -10.4}, "range_in_decades": 0.9, "H's_rate_over_D's": 1.0}, "250 °C": {"prefactor_THz": 1.0, "log10_of_the_rate_per_second": {"r²SCAN": -4.5, "HSE06": -3.9, "DD-PBE0": -3.9, "HISS": -4.1, "HSE06, relaxed": -3.9}, "range_in_decades": 0.6, "H's_rate_over_D's": 1.2}, "400 °C": {"prefactor_THz": 1.2, "log10_of_the_rate_per_second": {"r²SCAN": -0.7, "HSE06": -0.3, "DD-PBE0": -0.3, "HISS": -0.4, "HSE06, relaxed": -0.3}, "range_in_decades": 0.5, "H's_rate_over_D's": 1.2}}, "notes": ["At the end, relaxing in HSE06 led to another structure, with a move of 0.6 Å, so that has no value."]}]}], "note_on_the_runs": "A run of rough relaxations has up to four, with the time of all and the steps of the longest.", "run_times": ["rough r²SCAN relaxations of a search, in our DFT code, 9 runs (176 atoms): 487 to 1,966 s each on 4 vCPUs (AMD EPYC, Intel Xeon).", "rough r²SCAN bands, with their saddles and descents, in our DFT code, 18 runs (176 atoms): 228 to 4,407 s each on 8 vCPUs (AMD EPYC, Intel Xeon).", "rough r²SCAN bands, with their saddles and descents, in our DFT code, 8 runs (176 atoms): 1,139 to 8,009 s each on 4 vCPUs (AMD EPYC, Intel Xeon).", "r²SCAN saddle search and single point, in our DFT code, 4 runs (176 atoms): 242 to 836 s each on 8 vCPUs (AMD EPYC, Intel Xeon).", "single points in HSE06, DD-PBE0, HISS, with the search for lower states, in our DFT code, 6 runs (176 atoms): 41 to 79 s each on one H100.", "HSE06 saddle search and single point, in our DFT code, 3 runs (176 atoms): 33 to 41 s each on one H100.", "r²SCAN relaxation and single point, in our DFT code, 3 runs (176 atoms): 176 to 524 s each on 8 vCPUs (AMD EPYC, Intel Xeon).", "HSE06 relaxation and single point, in our DFT code, 3 runs (176 atoms): 24 to 29 s each on one H100.", "the whole cell's rough r²SCAN force constants, by finite differences, in our DFT code, 4 runs (176 atoms): 222 to 239 s each on one H100."]}